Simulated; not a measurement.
{"property": "nucleation of a metal on a surface: a small cluster, flat against heaped", "metal": "Mo", "atoms": 2, "substrate": "bare RuO₂(110)", "series": ["Mo clusters on bare RuO₂(110), by the number of atoms", "Clusters of 2 atoms on bare RuO₂(110), by the metal", "Clusters of 2 Mo atoms, by the substrate"], "slab": "The slab was cut from the bulk crystal, with 3 trilayers. The lowest is held at the bulk's places. Its cell has 108 atoms. This slab's lowest state is magnetic in r²SCAN+rVV10, and more weakly so in RPBE, which wasn't checked against a measurement.", "method": "Plane-wave PAW DFT, with a dipole correction, a 3×3 k-mesh and 0.15 eV of Gaussian smearing, from which the energies are extrapolated to none. PBEsol (cutoff 510 eV) chose the structures. r²SCAN+rVV10 (570 eV) and RPBE (510 eV) relaxed those again wherever they give a value, with no wider search. All are on r²SCAN+rVV10's lattice. In the DFT code each final energy had a search for lower electronic states with collinear spins, which doesn't try every magnetic order. There is no spin–orbit, zero-point or thermal term, and no vibrations were calculated. The free atom is in each method's lowest state, which needn't be the real atom's.", "search": "The learned potentials PET-MAD-S v1.6.0 and PET-OMat-S v1.0.0 (with D3) and a third one relaxed 406 random, grown and altered starts, some of them as deep as the lone adatom, and any that split or came within 4.3 Å of its periodic image was dropped. PBEsol at 450 eV on a 2×2 k-mesh shifted off Γ began to relax 20 of their low structures, and went on with 10, of which 4 had the full settings. A potential also chose some of the relaxations' steps, but every structure here ends on DFT's own forces (at most 0.06 eV/Å, or 0.08 in the other relaxed methods). In r²SCAN+rVV10 and RPBE the lone adatom is a lower one, at another site or spin than the one that is printed, from a separate search for its diffusion in the same cell. The clusters had no such search, so that is left out of the agreement on the binding's sign.", "definitions": "A cluster is heaped if an atom sits on top of others, or stands over 1.2 Å above one and clearly further from the slab, so an upright one counts. Any other is called flat, and can be tilted, puckered or even three-dimensional. Either may be a saddle. One under which a bond of the slab has parted counts apart, as reacted. Reactions, alloying and defects weren't searched for. But for their difference, the energies are of the lower of flat and heaped, and a positive binding is a gain.", "known_errors": "This method missed our own marks against measurements. In r²SCAN+rVV10, dimers' binding on metals had a median error of 47% (0.09 eV; always guessing the measured median gives 34%), too strong in 6 of 14, with the right sign in 10 of 11 changes over 0.1 eV. Lone atoms' binding, nearly all on metals, had a median error of 26% (0.53 eV; always guessing the measured median gives 15%), too strong in 21 of 26, with the right sign in 48 of 62 changes over 0.1 eV. Whether the flat cluster of six is the lower gave the observed wetting in 50 of 59 pairs, and wrongly said 'wets' in 9 and 'does not wet' in 0, while guessing that metals alone are wetted gets 50. No nitride, silica or passivated face was among these. A search of twice the effort from another seed, on 25 random pairs of this sort, ended over 0.1 eV lower for 8 of 129 structures and as much higher for 1 (by at most 1.2 eV, or 11% of that one's binding against free atoms). It found 6 forms that the first hadn't, and missed 3. With a denser mesh (and a metal one layer thicker) or a wider sheet, the binding per atom of 12 clusters of four against free atoms moved by at most 0.09 eV (2%). Heaped less flat moved by at most 0.11 eV (10% of its mean size), but for one case whose new search missed the lowest heap, by 2.0 eV.", "doubts": ["Some of these results are doubtful; see the notes after them."], "changes_of_form": ["In r²SCAN+rVV10 the heaped cluster became flat.", "In RPBE the heaped cluster became flat.", "Of the flat structures that PBEsol followed, 5 fell apart and 1 reacted with the surface. So the one that is given may be barely stable, or a saddle."], "structures_in_PBEsol": {"surface_cell_ang": [[11.25, 0.0], [-4.16, 10.45]], "flat": {"shape": "a line", "raised_atoms": 0, "distances_between_neighbours_ang": [2.46], "each_atom's_nearest_in_the_slab_ang": ["O 1.97", "O 1.82, O 1.82"], "heights_over_the_clean_slab's_highest_atom_but_H_ang": [0.38, 1.02], "largest_move_of_a_slab_atom_but_H_ang": 0.53, "bader_charge_e": 2.01, "atoms'_Hirshfeld_moments_muB": [0.0, 0.0], "moment_of_the_cell_muB": 5.3, "work_function_eV": 4.46, "binding_within_the_cluster_lifted_off_and_frozen_eV": 2.81, "binding_of_that_frozen_cluster_to_the_slab_eV": 8.31, "distance_to_its_periodic_image_ang": 10.1, "atoms_from_its_middle_ang": ["Mo 0.67 0.99 -0.32", "Mo -0.67 -0.99 0.32"], "nearest_slab_atoms_ang": ["O 0.61 -2.17 -0.21", "O -2.24 -0.24 -0.21", "O 0.21 0.31 -2.11", "O 1.59 2.35 -1.88", "Ru 2.27 0.40 -1.94", "Ru -0.47 2.26 -1.95", "Ru -0.92 -1.35 -2.10", "O -1.99 -2.94 -1.91"]}, "heaped": {"shape": "a line", "raised_atoms": 1, "distances_between_neighbours_ang": [2.08], "each_atom's_nearest_in_the_slab_ang": ["O 3.46", "O 1.94, O 1.94"], "heights_over_the_clean_slab's_highest_atom_but_H_ang": [3.19, 1.11], "largest_move_of_a_slab_atom_but_H_ang": 0.25, "bader_charge_e": 1.2, "atoms'_Hirshfeld_moments_muB": [2.7, -0.2], "moment_of_the_cell_muB": 8.3, "work_function_eV": 4.26, "binding_within_the_cluster_lifted_off_and_frozen_eV": 4.3, "binding_of_that_frozen_cluster_to_the_slab_eV": 3.56, "distance_to_its_periodic_image_ang": 11.3, "atoms_from_its_middle_ang": ["Mo -0.01 -0.01 1.04", "Mo 0.01 0.01 -1.04"], "nearest_slab_atoms_ang": ["O -1.64 0.38 -1.99", "O 0.96 -1.38 -1.99", "O 0.65 0.96 -3.22", "Ru -0.47 -0.69 -3.36"]}, "reacted": {"shape": "a line", "distances_between_neighbours_ang": [3.04], "each_atom's_nearest_in_the_slab_ang": ["O 1.79, O 1.92, O 1.92", "O 1.77, O 1.90, O 1.98"], "heights_over_the_clean_slab's_highest_atom_but_H_ang": [0.27, 0.45], "slab_bonds_parted": {"O–Ru": 4}, "largest_move_of_a_slab_atom_but_H_ang": 2.81, "bader_charge_e": 3.34, "atoms'_Hirshfeld_moments_muB": [0.0, 0.0], "moment_of_the_cell_muB": 3.8, "work_function_eV": 5.1, "distance_to_its_periodic_image_ang": 8.7, "atoms_from_its_middle_ang": ["Mo 1.17 -0.96 -0.09", "Mo -1.17 0.96 0.09"], "nearest_slab_atoms_ang": ["O -1.84 2.57 0.43", "O 1.75 -2.63 0.18", "O 0.04 -0.04 1.16", "O 1.13 -0.33 -1.91", "O -1.49 1.41 -1.81", "Ru -0.14 -2.00 -1.76", "Ru -2.60 -0.26 -1.52", "Ru 0.53 1.59 -1.63", "Ru 3.13 -0.20 -1.58", "Ru -2.08 3.32 -1.59", "O -0.11 3.44 -1.50", "O 3.74 -2.08 -1.55", "O 2.43 1.70 -1.39", "O 1.34 -2.90 -2.71", "Ru 2.65 -3.69 -1.39"]}}, "lone_adatom": {"binding_against_the_free_atom_eV": {"PBEsol": 5.42, "r²SCAN+rVV10": 4.54, "RPBE": 4.49}, "in_PBEsol": {"each_atom's_nearest_in_the_slab_ang": ["O 1.91, O 1.92, O 1.92"], "heights_over_the_clean_slab's_highest_atom_but_H_ang": [0.0], "largest_move_of_a_slab_atom_but_H_ang": 0.43, "bader_charge_e": 1.55, "atoms'_Hirshfeld_moments_muB": [0.5], "moment_of_the_cell_muB": 1.9, "work_function_eV": 5.1}}, "free_atom's_unpaired_electrons": {"PBEsol": 6.0, "r²SCAN+rVV10": 6.0, "RPBE": 6.0}, "bulk_metal_cohesive_energy_eV": {"PBEsol": 7.12, "r²SCAN+rVV10": 5.99, "RPBE": 5.65}, "clean_slab_in_PBEsol": {"work_function_eV": 5.39}, "notes_on_the_results": {"doubts": ["Under the lone adatom, the slab's own moment changed by -5 μB in PBEsol.", "With 2 Mo, a flat structure that was about 2.1 eV lower on the rough settings didn't keep that form as it was relaxed further. So the flat one that is left lies high, and the energies that would rest on it are left out.", "With 1 and 2 Mo a reacted structure lies lower in PBEsol, so the intact ones that the energies use are only metastable.", "The clean slab is magnetic in PBEsol, r²SCAN+rVV10 and RPBE, which may be an artefact, and the energies there include whatever of that magnetism the metal quenches."]}, "run_times": ["relaxations with a learned potential, and not DFT, 5 runs (109 to 110 atoms): 1 to 31 s each on one shared H100.", "search for a cluster's structures on the learned potential PET-MAD-S v1.6.0, 2 runs (109 to 110 atoms): 508 to 1,749 s each on 8 vCPUs (AMD EPYC).", "search for a cluster's structures on the learned potential PET-OMat-S v1.0.0, 2 runs (109 to 110 atoms): 285 to 856 s each on 8 vCPUs (AMD EPYC).", "PBEsol points of a first look at a cluster, in the DFT code, 9 runs (109 to 110 atoms): 120 to 489 s each on 16 vCPUs (AMD EPYC, Intel Xeon).", "PBEsol points of a first look at a cluster (first steps chosen on PET-MAD-S v1.6.0, corrected to them), in the DFT code, 5 runs (109 to 110 atoms): 130 to 155 s each on 16 vCPUs (AMD EPYC).", "PBEsol points of a first look at a cluster (first steps chosen on PET-OMat-S v1.0.0, corrected to them), in the DFT code, 10 runs (109 to 110 atoms): 147 to 615 s each on 16 vCPUs (AMD EPYC, Intel Xeon).", "PBEsol points that relax a cluster (first steps chosen on PET-MAD-S v1.6.0, corrected to them), in the DFT code (110 atoms): 480 s on 16 vCPUs (Intel Xeon).", "PBEsol points that relax a cluster (first steps chosen on PET-OMat-S v1.0.0, corrected to them), in the DFT code, 7 runs (109 to 110 atoms): 233 to 1,053 s each on 16 vCPUs (AMD EPYC, Intel Xeon).", "PBEsol points that relax a cluster, in the DFT code, 5 runs (109 to 110 atoms): 231 to 691 s each on 16 vCPUs (AMD EPYC).", "PBEsol points that relax a cluster, with the search for lower states, in the DFT code, 5 runs (109 to 110 atoms): 407 to 910 s each on 32 vCPUs (AMD EPYC).", "search for a cluster's structures at the lone adatom's depth, on the learned potential PET-MAD-S v1.6.0 (110 atoms): 169 s on 16 vCPUs (Intel Xeon).", "search for a cluster's structures at the lone adatom's depth, on the learned potential PET-OMat-S v1.0.0 (110 atoms): 115 s on 16 vCPUs (Intel Xeon).", "PBEsol points of a first look at a cluster (first steps chosen on PET-MAD-S v1.6.0, corrected to them), in the DFT code, 3 runs (110 atoms): 42 to 51 s each on one H100.", "PBEsol points of a first look at a cluster (first steps chosen on PET-OMat-S v1.0.0, corrected to them), in the DFT code, 3 runs (110 atoms): 25 to 38 s each on one H100.", "PBEsol points that relax a cluster (first steps chosen on PET-OMat-S v1.0.0, corrected to them), in the DFT code, 2 runs (110 atoms): 35 to 67 s each on one H100.", "r²SCAN+rVV10 points that relax a cluster, with the search for lower states, in the DFT code, 5 runs (109 to 110 atoms): 573 to 2,656 s each on 32 vCPUs (AMD EPYC, Intel Xeon).", "RPBE points that relax a cluster, with the search for lower states, in the DFT code, 5 runs (109 to 110 atoms): 631 to 1,566 s each on 32 vCPUs (AMD EPYC, Intel Xeon).", "PBEsol single points of a cluster lifted off its slab, with the search for lower states, in the DFT code, 2 runs (2 atoms): 13 to 36 s each on 8 vCPUs (AMD EPYC, Intel Xeon).", "r²SCAN+rVV10 relaxation of a clean slab (108 atoms): 725 s on 16 vCPUs (AMD EPYC).", "PBEsol relaxation of a clean slab, 2 runs (108 atoms): 105 to 591 s each on 16 vCPUs (AMD EPYC).", "test of whether clusters break a slab's bonds, on the learned potential PET-MAD-S v1.6.0 (112 atoms): 594 s on 4 vCPUs (AMD EPYC).", "test of whether clusters break a slab's bonds, on the learned potential PET-OMat-S v1.0.0 (112 atoms): 435 s on 4 vCPUs (AMD EPYC).", "drawing of a cluster's random starts, 14 runs (109 to 114 atoms): 2 to 3 s each on 4 vCPUs (AMD EPYC).", "PBEsol points that relax a cluster, with the search for lower states (first steps chosen on PET-OMat-S v1.0.0, corrected to them), in the DFT code (109 atoms): 532 s on 32 vCPUs (Intel Xeon).", "RPBE relaxation of a clean slab, 2 runs (108 atoms): 111 to 871 s each on 16 vCPUs (AMD EPYC, Intel Xeon).", "PBEsol points that relax a cluster, with the search for lower states, in the DFT code (109 atoms): 97 s on one H100.", "PBEsol single point of a clean slab, with the search for lower states, in the DFT code (108 atoms): 368 s on 16 vCPUs (AMD EPYC).", "PBEsol states of a free atom in the DFT code (1 atoms): 13 s on 8 vCPUs (AMD EPYC).", "PBEsol relaxation of a bulk metal in the DFT code (1 atoms): 8 s on 8 vCPUs (AMD EPYC).", "r²SCAN+rVV10 single point of a clean slab, with the search for lower states, in the DFT code (108 atoms): 645 s on 16 vCPUs (AMD EPYC).", "r²SCAN+rVV10 states of a free atom in the DFT code (1 atoms): 34 s on 8 vCPUs (AMD EPYC).", "r²SCAN+rVV10 relaxation of a bulk metal in the DFT code (1 atoms): 11 s on 8 vCPUs (AMD EPYC).", "RPBE single point of a clean slab, with the search for lower states, in the DFT code (108 atoms): 355 s on 16 vCPUs (AMD EPYC).", "RPBE states of a free atom in the DFT code (1 atoms): 12 s on 8 vCPUs (AMD EPYC).", "RPBE relaxation of a bulk metal in the DFT code (1 atoms): 7 s on 8 vCPUs (AMD EPYC)."]}